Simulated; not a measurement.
{"material": "Pnma BiCuS₂(001) on Pnma YCuS₂(100)", "family": "junctions of semiconductors and insulators", "design": {"substrate": "YCuS2", "film": "BiCuS2", "fit": 1}, "method": "One abrupt interface between two stoichiometric slabs in vacuum, at 0 K, with the film strained to the substrate. Indices are on the axes of each space group's standard setting. Each crystal was relaxed beforehand in r²SCAN+rVV10 in VASP. The learned potential PET-MAD ranked its faces and endings, and with D3 chose the arrangement, and but for magnetic metals and some other magnets set the film's thinning and inner displacements and each slab's far face, which DFT holds as they are. r²SCAN+rVV10 in our DFT code (PAW, 480 eV, dipole correction) relaxed up to 6 Å on each side of the interface, and the same atoms of each slab alone, for up to three pairs of endings. The values are those of the pair with the highest work of separation less the cost of its two cuts, which is the potential's less what the bare slabs gain in DFT. Band edges are those of the unstrained bulk crystals in HSE06, plus any spin–orbit shift, lined up by the atoms' potentials in each slab's middle, and followed to the interface along any field there. The spin–orbit shifts of BiCuS₂ are HSE06's own, on that build. They're how far the whole zone's edges move, against the mean potential, when the coupling is turned on. The spin–orbit shifts of YCuS₂ are from r²SCAN in VASP.", "check_against_measurements": {"summary": "The valence offsets were compared with published measurements on 103 pairs, whatever face was measured, and the conduction offsets on 40, many of them derived from measured gaps. They were 0.91 and 0.93 eV off (root mean square). Half of the valence offsets were within 0.38 eV, but 19 missed by over 1 eV, and the worst by 3.9 eV. Sorted afterwards, those with a face that is said to be made neutral by a partly filled plane, or with a warning of a field, did no better than predicting no change, and those with a gap of over 6 eV were about 1.2 eV off. The work and the dipole are unchecked. About a fifth of the library was added after this comparison: most of its magnets, ordered alloys and semimetals, every crystal of over 24 atoms, and those with Pr, Nd or a noble gas.", "properties": {"valence offset": {"bar": "missed, with a mean error in a change of 0.92 eV, against a bar of 0.35 and 1.76 for predicting no change", "least_change_taken_as_resolved": "0.95 eV"}, "conduction offset": {"bar": "missed, with a mean error in a change of 0.70 eV, against a bar of 0.35 and 1.42 for predicting no change", "least_change_taken_as_resolved": "0.95 eV"}}}, "warnings": ["Nothing tests how far the two crystals would react in time, or whether this interface could be grown. Other faces, endings or oxygen contents can give very different values."], "caution": "Some of these results are doubtful; see the notes after them.", "substrate": {"formula": "YCuS2", "space_group": "Pnma", "lattice_lengths_A": [13.398, 3.93, 6.229], "face": "(100)", "cells_in_the_ending": 1, "outer_planes_before_relaxing": "S, Y at 0.9 Å, CuS at 2.2 Å", "on_the_relaxed_bare_face": "each element's outermost atom lies at a depth of 0.0 Å for S, 1.0 Å for Y and 2.1 Å for Cu", "hse06_gap_eV": 2.65, "r2scan_rvv10_gap_without_spin_orbit_coupling_eV": 1.89, "spin_orbit_coupling_included": true, "bare_ionisation_energy_eV": 6.22, "bare_electron_affinity_eV": 3.58}, "film": {"formula": "BiCuS2", "space_group": "Pnma", "lattice_lengths_A": [6.179, 3.892, 14.384], "face": "(001)", "cells_in_the_ending": 1, "outer_planes_before_relaxing": "CuS, S at 1.2 Å, Bi at 1.7 Å", "on_the_relaxed_bare_face": "each element's outermost atom lies at a depth of 0.0 Å for S, 0.7 Å for Cu and 1.7 Å for Bi", "note": "The lattice lengths are the unstrained crystal's, and the bare levels the strained film's.", "hse06_gap_eV": 1.08, "r2scan_rvv10_gap_without_spin_orbit_coupling_eV": 0.73, "spin_orbit_coupling_included": true, "bare_ionisation_energy_eV": 6.03, "bare_electron_affinity_eV": 4.95}, "fit": "1 cell of BiCuS₂(001) on 1 of YCuS₂(100), with [010] along [010], in 24.5 Å² and 56 atoms; the film is strained by +1.0% and +0.8% in the plane and −0.8% along its normal", "values": {"valence_offset_eV": 0.24, "conduction_offset_eV": -1.32, "work_of_separation_J_per_m2": 0.79, "shortest_distance_across_A": 2.3, "interface_dipole_eV": 0.05, "alignment": "straddling (type I), with the lower conduction edge in BiCuS₂ and the higher valence edge in BiCuS₂"}, "standard_errors": {}, "definitions": {"valence_offset_eV": "The film's valence edge less the substrate's.", "conduction_offset_eV": "The film's conduction edge less the substrate's.", "work_of_separation_J_per_m2": "The energy to part the interface into two relaxed slabs, with the film still strained.", "shortest_distance_across_A": "The shortest distance between an atom of the substrate and one of the film.", "interface_dipole_eV": "How far joining raises the film's levels against the substrate's, from where a common vacuum level puts them."}, "search": ["the learned potential PET-MAD, with D3's dispersion, relaxed 32 placings, and has a work of separation of 0.86 J/m² for this one", "YCuS₂ ends, before relaxing and in one cell of its face, in S, Y at 0.9 Å, CuS at 2.2 Å", "BiCuS₂ ends, before relaxing and in one cell of its face, in CuS, S at 1.2 Å, Bi at 1.7 Å"], "other_endings": [], "bonding": "shortest distance across 2.30 Å (Cu–S, the film's atom first); contacts within 1.17 times their covalent radii and 0.7 Å of both atoms' shortest: Cu–S 4.1 per nm² at 2.30 Å, S–Y 4.1 per nm² at 2.98 Å", "structure": {"cell_A": [[3.93, 0.0, 0.0], [0.0, 6.229, 0.0], [0.0, 0.0, 60.48]], "symbols": "S Y Cu S S Cu Y S S Y Cu S S Cu Y S S Y Cu S S Cu Y S S Cu S Bi Bi S Cu S S Cu S Bi Bi S Cu S S Cu S Bi Bi S Cu S S Cu S Bi Bi S Cu S", "substrate_atoms": 24, "positions_from_the_learned_potential_A": [[2.95, 4.71, 6.65], [0.99, 6.04, 7.7], [2.96, 3.86, 8.75], [2.95, 1.51, 8.85], [0.98, 4.64, 9.96], [0.98, 2.31, 9.98], [2.95, 6.21, 11.19], [0.98, 1.49, 12.12], [2.95, 4.61, 13.35], [0.98, 3.09, 14.29], [2.95, 5.46, 15.47], [2.95, 1.57, 15.57], [0.98, 4.66, 16.6], [0.98, 0.77, 16.7], [2.95, 3.14, 17.88], [0.98, 1.62, 18.82], [2.95, 4.74, 20.05], [0.98, 0.03, 20.98], [2.96, 3.91, 22.18], [2.94, 1.55, 22.23], [1.0, 4.73, 23.32], [0.98, 2.4, 23.27], [2.98, 0.06, 24.58], [1.0, 1.61, 25.39], [3.92, 1.7, 53.83], [3.92, 5.82, 53.14], [1.95, 4.83, 52.71], [1.95, 2.31, 52.17], [3.91, 5.6, 50.2], [3.91, 3.09, 49.72], [1.95, 2.4, 48.69], [1.95, 0.12, 48.57], [1.95, 3.23, 46.56], [1.95, 5.52, 46.43], [3.92, 0.02, 45.4], [3.91, 2.56, 44.87], [1.95, 5.44, 43.11], [1.95, 1.75, 42.59], [3.92, 2.47, 41.56], [3.92, 4.76, 41.43], [3.92, 1.64, 39.42], [3.91, 5.59, 39.3], [1.95, 4.86, 38.27], [1.95, 2.32, 37.74], [3.92, 5.67, 35.97], [3.91, 3.13, 35.45], [1.95, 2.4, 34.41], [1.95, 0.12, 34.29], [1.95, 3.23, 32.28], [1.95, 5.52, 32.16], [3.89, 0.01, 31.09], [3.88, 2.57, 30.61], [1.88, 5.55, 28.78], [2.07, 1.87, 28.4], [0.08, 2.58, 27.24], [3.78, 4.85, 27.01]], "relaxed_positions_A": [[2.95, 4.71, 6.65], [0.99, 6.04, 7.7], [2.96, 3.86, 8.75], [2.95, 1.51, 8.85], [0.98, 4.64, 9.96], [0.98, 2.31, 9.98], [2.95, 6.21, 11.19], [0.98, 1.49, 12.12], [2.95, 4.61, 13.35], [0.98, 3.09, 14.29], [2.95, 5.46, 15.47], [2.95, 1.57, 15.57], [0.98, 4.66, 16.6], [0.98, 0.77, 16.7], [2.95, 3.14, 17.88], [0.98, 1.62, 18.82], [2.95, 4.74, 20.05], [0.98, 0.03, 20.98], [2.96, 3.92, 22.19], [2.95, 1.57, 22.21], [1.0, 4.74, 23.33], [0.98, 2.4, 23.25], [2.99, 0.1, 24.56], [0.99, 1.65, 25.38], [3.92, 1.71, 53.85], [3.92, 5.83, 53.15], [1.95, 4.84, 52.72], [1.95, 2.32, 52.18], [3.91, 5.61, 50.21], [3.91, 3.1, 49.73], [1.95, 2.41, 48.7], [1.95, 0.13, 48.58], [1.95, 3.25, 46.57], [1.95, 5.53, 46.45], [3.92, 0.03, 45.41], [3.91, 2.57, 44.89], [1.95, 5.45, 43.12], [1.95, 1.76, 42.6], [3.91, 2.49, 41.57], [3.91, 4.77, 41.44], [3.92, 1.65, 39.44], [3.91, 5.6, 39.31], [1.95, 4.87, 38.28], [1.95, 2.33, 37.76], [3.92, 5.68, 35.99], [3.91, 3.14, 35.46], [1.95, 2.41, 34.42], [1.95, 0.13, 34.3], [1.95, 3.25, 32.29], [1.95, 5.53, 32.17], [3.9, 0.02, 31.11], [3.87, 2.57, 30.62], [1.83, 5.54, 28.78], [2.08, 1.86, 28.42], [0.07, 2.59, 27.26], [3.76, 4.86, 27.03]], "largest_force_eV_per_A": 0.052}, "notes_on_the_results": {"warnings": ["The comparison with measurements had no search of the whole zone, and took every spin–orbit shift from r²SCAN, so it doesn't test how the edges of BiCuS₂ are found here."]}, "run_times": ["structure search with the learned potential PET-MAD and D3 (56 atoms): 127 s on 16 vCPUs (AMD EPYC).", "r²SCAN+rVV10 potentials and edges of a bulk crystal in our DFT code, 2 runs (16 atoms): 5 to 9 s each on 16 vCPUs (AMD EPYC).", "HSE06 band edges of a bulk crystal in our DFT code (16 atoms): 10 s on 16 vCPUs (AMD EPYC).", "HSE06 band edges of a bulk crystal in our DFT code (16 atoms): 8 s on 60 vCPUs (AMD EPYC).", "r²SCAN+rVV10 relaxation of a slab in our DFT code, 3 runs (24 to 56 atoms): 31 to 90 s each on 16 vCPUs (AMD EPYC).", "r²SCAN+rVV10 single point of a slab in our DFT code, 3 runs (24 to 56 atoms): 22 to 74 s each on 16 vCPUs (AMD EPYC, Intel Xeon).", "HSE06 band edges of YCuS₂, at listed points and over the zone, in our DFT code (16 atoms): 17 s on 16 vCPUs (AMD EPYC).", "HSE06 band edges of BiCuS₂, at listed points and over the zone, in our DFT code (16 atoms): 25 s on 16 vCPUs (AMD EPYC).", "HSE06 band edges of BiCuS₂ over the zone, without and with spin–orbit coupling, each started from r²SCAN, in our DFT code (16 atoms): 782 s on 16 vCPUs (Intel Xeon)."]}